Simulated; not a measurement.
{"formula": "PdPt2Sn6", "space_group": "P-3m1", "property": "orbital make-up of the electronic states", "method": {"name": "r²SCAN, with Löwdin's projections of the states", "program": "our DFT code", "known_error": "In our tests on 61 crystals, our DFT code and VASP agreed within 0.05 eV on a centre and 1 point on a share nine times in ten, but another choice of orbitals often changes a share by 10 to 60% of itself, and typically moves a centre by 0.1 eV, or by 0.3 for an early metal's d and 0.7 for a metal's p."}, "notes": ["Our DFT code projects the states on free atoms' orbitals, made orthogonal by Löwdin's method, and our own script averages over energy, so counts and shares are approximate.", "A shell's centre is the mean energy of the middle 80% of its filled states, over all its element's atoms, and its marks are the means around their 10% and 90% points. Its count includes its share of the bonds, so a formally empty shell has one too.", "Energies are from the Fermi level, and states are counted down to −12 eV, or −17 for Sn 5s and Sn 5p. A shell may have gaps between its marks, so its centre is a mean and needn't be a level. Weight in a distant band can pull a mark far out, and the centre too.", "Densities of states are of both spins, and are converged to about 5%, except beside narrow peaks and in dips. Those at the Fermi level are averaged over about 0.1 eV, so beside a steep edge they take in its tail.", "The rest of the states lies in shells that aren't named, such as most elements' outer s, or in no orbital, as between the atoms. Most metals' empty p shells aren't projected on, so their neighbours' counts and shares take in part of that weight.", "These states are calculated without spin–orbit coupling, which would split Pt 5d and Sn 5p."], "values": {"filled_shells": {"Pd 4d": {"electrons_per_atom": 9.3, "centre_eV": -3.89, "lower_mark_eV": -5.4, "upper_mark_eV": -2.4}, "Pt 5d": {"electrons_per_atom": 9.0, "centre_eV": -4.08, "lower_mark_eV": -5.9, "upper_mark_eV": -2.4}, "Sn 5s": {"electrons_per_atom": 1.5, "centre_eV": -7.57, "lower_mark_eV": -10.4, "upper_mark_eV": -1.8}, "Sn 5p": {"electrons_per_atom": 2.5, "centre_eV": -3.95, "lower_mark_eV": -8.3, "upper_mark_eV": -0.9}}, "states_at_the_fermi_level_per_eV_per_atom": 0.28, "mean_states_per_eV_per_atom_in_ranges_from_the_fermi_level": {"−1.5 to 0 eV": 0.34, "−0.3 to 0 eV": 0.31, "0 to 0.3 eV": 0.33, "0 to 1.5 eV": 0.41}, "shares_at_the_fermi_level_percent": {"Sn 5p": 53, "Sn 5s": 20, "Pt 5d": 13, "Pd 4d": 7, "the rest": 6}, "states_at_the_fermi_level_per_eV_per_atom_of_its_element": {"Pd 4d": 0.18, "Pt 5d": 0.17, "Sn 5s": 0.085, "Sn 5p": 0.22}}, "structure": {"cell": {"a": 4.585, "c": 11.208}, "sites": [["Pd", "1a", 0, 0, 0], ["Pt", "2d", "1/3", "2/3", 0.336], ["Sn", "2c", 0, 0, 0.2492], ["Sn", "2d", "1/3", "2/3", 0.0825], ["Sn", "2d", "1/3", "2/3", 0.5843]], "relaxed_in": "r²SCAN", "starting_structure": "a guess, made by putting other elements into another crystal's structure, and relaxing or resizing it with learned potentials"}, "ground_state": {"method": "r²SCAN", "program": "our DFT code", "energy_above_hull_meV_per_atom": 1, "magnetic_order": "none"}, "notes_on_the_results": {"notes": ["Within 1.5 eV of the Fermi level the density of states, per eV and atom and averaged over about 0.1 eV, is highest (0.56) at +0.95 eV. Within 1.5 eV of the Fermi level it is lowest (0.22) at the upper end of that range."]}, "run_times": {"this_property": ["Our DFT code, r²SCAN single point with density of states (9 atoms, 324 k-points, 1,734-point k-mesh for the density of states): 19 s on 16 vCPUs (AMD EPYC)."]}}